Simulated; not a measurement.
{"series": "Wet etching by H₃O⁺ (hydrolysis), with 6 further water molecules: M(OH)₂(H₂O)–PH₂", "what_changes": "the element M", "about": "These values are gathered from the members' own records, and the series may have further members that aren't given here. A pair of members is compared in the methods that have both. The methods disagree on it if two put it in opposite orders, each by more than any stated margin, and it's otherwise too close to tell if one is within that margin. Signs are counted likewise. A percentage is null where the mean size is within the margin. Agreement between methods doesn't show that they're right.", "quantities": [{"quantity": "the free-energy barrier at 25 °C, in kJ/mol, as the largest rise from the separate reactants, their complex or an intermediate", "methods_and_checks": ["Each cluster is a free molecule, whose name gives the bond that breaks after a dash, or as atoms 1 and 2 of its SMILES, and one step's rate isn't a film's etch rate. The functionals' values are def2-TZVPD single points by PySCF 2.15.1, in SMD water unless another continuum is named, on B3LYP-D4's structures, which a learned potential proposed, and with B3LYP-D4's vibrations. Any CCSD(T) is Psi4 1.11's DLPNO, with MP2's correction to the basis limit and ωB97M-V's solvation. The separate reactants are the cluster alone, and the etchant with its waters, each at 1 mol/L but for water, which is pure. Every method's barrier is along the path whose top is the lowest found by ωB97M-V, though it may start from a minimum beside that path, and every method's highest free energy is on that same path, which needn't be the lowest by the other methods. These calculations missed their check against measurements. ωB97M-V's barriers are 13 kJ/mol (17%) off on average for molecules in water, and order 49 of 53 clearly different pairs rightly, but its differences are about as far off as the measured ones are large. Against films' etch rates it's 27 kJ/mol (30%) off for Si, Ge and their compounds, and 44 (54%) too low for metals' oxides. It orders only 24 of 35 clear pairs of films rightly, and wrongly makes nitride faster than silica in dilute HF, and Ge slower than Si in H₂O₂.", "A metal starts with at most four neighbours here, fewer than it has in many solids, and so may react far more easily than its film. Its levels include its uptake of water, which is taken to be fast, so they aren't like for like with a nonmetal's. It can take up only the case's own few waters, which it shares with any second metal, so it may still have too few.", "Water's own path also runs in such a bath, so a barrier above water's doesn't mean that this etchant slows the step."], "members": [{"member": "Ga(OH)₂(H₂O)–PH₂", "note": "Hydrolysis.", "ωB97M-V": 71.8, "PBE0-D3(BJ)": 59.8, "r²SCAN-D4": 52.8, "LC-ωPBE-D3(BJ)": 58.0, "ωB97M-V in C-PCM": 74.1}, {"member": "In(OH)₂(H₂O)–PH₂", "note": "Hydrolysis.", "ωB97M-V": 88.0, "PBE0-D3(BJ)": 67.4, "r²SCAN-D4": 71.8, "LC-ωPBE-D3(BJ)": 65.0, "ωB97M-V in C-PCM": 94.8}], "agreement": {"margin": 4.0, "all methods": {"on_each_member's_sign": {"agree": 2, "disagree": 0}, "on_each_pair's_order": {"agree": 1, "disagree": 0}}, "PBE0-D3(BJ) against ωB97M-V": {"on_each_member's_sign": {"agree": 2, "disagree": 0}, "on_each_pair's_order": {"agree": 1, "disagree": 0}, "mean_difference": -16.3, "mean_absolute_difference_as_percent_of_the_mean_size": 20.4, "mean_absolute_difference_in_changes_between_members_as_percent_of_their_mean_size": 53.1}, "r²SCAN-D4 against ωB97M-V": {"on_each_member's_sign": {"agree": 2, "disagree": 0}, "on_each_pair's_order": {"agree": 1, "disagree": 0}, "mean_difference": -17.6, "mean_absolute_difference_as_percent_of_the_mean_size": 22.0, "mean_absolute_difference_in_changes_between_members_as_percent_of_their_mean_size": 17.3}, "LC-ωPBE-D3(BJ) against ωB97M-V": {"on_each_member's_sign": {"agree": 2, "disagree": 0}, "on_each_pair's_order": {"agree": 1, "disagree": 0}, "mean_difference": -18.4, "mean_absolute_difference_as_percent_of_the_mean_size": 23.0, "mean_absolute_difference_in_changes_between_members_as_percent_of_their_mean_size": 56.8}, "ωB97M-V in C-PCM against ωB97M-V": {"on_each_member's_sign": {"agree": 2, "disagree": 0}, "on_each_pair's_order": {"agree": 1, "disagree": 0}, "mean_difference": 4.55, "mean_absolute_difference_as_percent_of_the_mean_size": 5.7, "mean_absolute_difference_in_changes_between_members_as_percent_of_their_mean_size": 27.8}}}, {"quantity": "the path's highest free energy above the separate reactants at 25 °C, in kJ/mol", "methods_and_checks": ["Each cluster is a free molecule, whose name gives the bond that breaks after a dash, or as atoms 1 and 2 of its SMILES, and one step's rate isn't a film's etch rate. The functionals' values are def2-TZVPD single points by PySCF 2.15.1, in SMD water unless another continuum is named, on B3LYP-D4's structures, which a learned potential proposed, and with B3LYP-D4's vibrations. Any CCSD(T) is Psi4 1.11's DLPNO, with MP2's correction to the basis limit and ωB97M-V's solvation. The separate reactants are the cluster alone, and the etchant with its waters, each at 1 mol/L but for water, which is pure. Every method's barrier is along the path whose top is the lowest found by ωB97M-V, though it may start from a minimum beside that path, and every method's highest free energy is on that same path, which needn't be the lowest by the other methods. These calculations missed their check against measurements. ωB97M-V's barriers are 13 kJ/mol (17%) off on average for molecules in water, and order 49 of 53 clearly different pairs rightly, but its differences are about as far off as the measured ones are large. Against films' etch rates it's 27 kJ/mol (30%) off for Si, Ge and their compounds, and 44 (54%) too low for metals' oxides. It orders only 24 of 35 clear pairs of films rightly, and wrongly makes nitride faster than silica in dilute HF, and Ge slower than Si in H₂O₂.", "A metal starts with at most four neighbours here, fewer than it has in many solids, and so may react far more easily than its film. Its levels include its uptake of water, which is taken to be fast, so they aren't like for like with a nonmetal's. It can take up only the case's own few waters, which it shares with any second metal, so it may still have too few.", "Water's own path also runs in such a bath, so a barrier above water's doesn't mean that this etchant slows the step."], "members": [{"member": "Ga(OH)₂(H₂O)–PH₂", "ωB97M-V": 45.1, "PBE0-D3(BJ)": 23.3, "r²SCAN-D4": 17.8, "LC-ωPBE-D3(BJ)": 33.0, "ωB97M-V in C-PCM": 34.7}, {"member": "In(OH)₂(H₂O)–PH₂", "ωB97M-V": 42.1, "PBE0-D3(BJ)": 29.0, "r²SCAN-D4": 20.0, "LC-ωPBE-D3(BJ)": 30.5, "ωB97M-V in C-PCM": 28.8}], "agreement": {"margin": 4.0, "all methods": {"on_each_member's_sign": {"agree": 2, "disagree": 0}, "on_each_pair's_order": {"agree": 0, "disagree": 1}}, "PBE0-D3(BJ) against ωB97M-V": {"on_each_member's_sign": {"agree": 2, "disagree": 0}, "on_each_pair's_order": {"agree": 0, "disagree": 0, "too_close_to_tell": 1}, "mean_difference": -17.5, "mean_absolute_difference_as_percent_of_the_mean_size": 40.0, "mean_absolute_difference_in_changes_between_members_as_percent_of_their_mean_size": null}, "r²SCAN-D4 against ωB97M-V": {"on_each_member's_sign": {"agree": 2, "disagree": 0}, "on_each_pair's_order": {"agree": 0, "disagree": 0, "too_close_to_tell": 1}, "mean_difference": -24.7, "mean_absolute_difference_as_percent_of_the_mean_size": 56.7, "mean_absolute_difference_in_changes_between_members_as_percent_of_their_mean_size": null}, "LC-ωPBE-D3(BJ) against ωB97M-V": {"on_each_member's_sign": {"agree": 2, "disagree": 0}, "on_each_pair's_order": {"agree": 0, "disagree": 0, "too_close_to_tell": 1}, "mean_difference": -11.9, "mean_absolute_difference_as_percent_of_the_mean_size": 27.2, "mean_absolute_difference_in_changes_between_members_as_percent_of_their_mean_size": null}, "ωB97M-V in C-PCM against ωB97M-V": {"on_each_member's_sign": {"agree": 2, "disagree": 0}, "on_each_pair's_order": {"agree": 0, "disagree": 0, "too_close_to_tell": 1}, "mean_difference": -11.8, "mean_absolute_difference_as_percent_of_the_mean_size": 27.2, "mean_absolute_difference_in_changes_between_members_as_percent_of_their_mean_size": null}}}]}